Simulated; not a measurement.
{"title": "Ordered monolayers of R–Si(OH)₃ (R = 12,12,12-trifluorododecyl) on α-quartz SiO₂(0001) with 9.7 geminal silanols per nm²", "method": "Plane-wave PAW DFT in VASP 6.6.1, at 0 K with no vibrations. rev-vdW-DF2 relaxed the structures, and r²SCAN+rVV10, optB88-vdW and BEEF-vdW are single points on those. The three vdW-DFs use VASP's recommended PAW datasets at 500 eV, and r²SCAN+rVV10 harder ones at 600 eV. The single points have real-space projectors, a dipole correction and on a metal a finer mesh of k-points than the relaxations. Smearing is Gaussian, of 0.15 eV on a metal and otherwise 0.03, and energies are extrapolated to none. At each density, rigid molecules with extended chains were packed from random starts, the learned potential PET-MAD-S with D3 relaxed and varied the best of those, and DFT relaxed the lowest few. The free molecule is the lowest of up to four conformers, with its chain extended.", "known_errors": "This kind of calculation missed our marks against measured monolayers, each of which was compared at its measured density, or else at the one with the lowest energy per molecule. For 33 layers the change of work function was off by 0.5 to 0.6 eV (69 to 87%, by the functional), mostly too negative, which is about as poor as guessing one value. Only 8 of those were measured from a clean face, and there rev-vdW-DF2 was off by 0.4 eV (56%). The tilts of 22 were off by 23° (109%), mostly too large. The thicknesses of 13 were off by 18%, and the densities of 18 by 19%, both mostly too small. The energies are unchecked. A second, harder search of 55 random layers found a packing over 0.1 eV lower for 3 of them, by up to 0.3 eV (16%). It moved their changes of work function, which depend strongly on the packing, by about 0.14 eV (12%) on average, and by up to 1.6 eV. Finer k-points moved 16 layers' energies by at most 0.02 eV (0.3% on average). The layer is a perfect crystal with at most three molecules in its cell, on a flat face. So small a cell can space the heads unevenly, which overstates a layer's crowding. A real layer has disordered chains, domains and pinholes, and may rebuild the face, as thiolates do on Cu, Ag and Au by binding adatoms. The search started from the stated form of the head, with acidic protons free to move, so another form may be lower. No barrier to forming the layer, or to its falling apart, was calculated. The energies leave out the entropy that a gas loses on binding, and any solvent, so they don't by themselves say which density forms. Its silanols aren't condensed with each other, as a real silane layer's partly are.", "face": {"name": "α-quartz SiO₂(0001) with 9.7 geminal silanols per nm²", "made": "The slab was cut from the bulk crystal, with five planes of Si. Its lowest layers are held at the bulk's places, and their cut bonds are capped with OH. Its top was annealed with the learned potential PET-MAD-S 1.6, and r²SCAN+rVV10 then chose among several forms. It keeps the lattice constants of r²SCAN+rVV10, and was relaxed again in each layer's own cell."}, "molecule": {"formula": "C₁₂H₂₅F₃O₃Si", "smiles": "O[Si](O)(O)CCCCCCCCCCCC(F)(F)F", "R": "12,12,12-trifluorododecyl"}, "equation": "O–H* + R–Si(OH)₃ → O–Si(OH)₂R* + H₂O", "notation": "* marks what is on the face, and a negative energy is downhill from the clean face and the gas. A tilt is from the face's normal, and the thickness runs from the clean face's highest atom to each molecule's highest, both other than H, and is averaged over the cell's molecules. The change of work function is that of the vacuum level over the face, against that under the slab. It leaves out band bending.", "layers": [{"molecules_per_nm²": 4.87, "area_per_molecule_Å²": 20.5, "molecules_in_the_cell": 1, "k_points": "4×4", "energy_of_the_equation_per_molecule_eV": {"rev-vdW-DF2": -1.34, "r²SCAN+rVV10": -1.5, "optB88-vdW": -1.92, "BEEF-vdW": -0.76}, "energy_per_area_in_rev-vdW-DF2_eV_per_nm²": -6.5, "change_of_work_function_eV": {"rev-vdW-DF2": 0.38, "r²SCAN+rVV10": 0.4, "optB88-vdW": 0.38, "BEEF-vdW": 0.4}, "tilt_of_each_tail_degrees": [33], "thickness_Å": 16.2, "gauche_bonds_within_the_cell's_tails": 0, "each_molecule's_bonds_to_the_face_Å": ["Si–O 1.64"], "packings_relaxed_with_the_potential": 80, "DFT's_other_packings_above_it_eV_per_molecule": [0.01, 0.11], "notes_on_the_results": {"doubts": ["One of the face's O has moved by 0.9 Å under the layer, and the values include that change of the face."]}}, {"molecules_per_nm²": 3.25, "area_per_molecule_Å²": 30.8, "molecules_in_the_cell": 2, "k_points": "2×4", "energy_of_the_equation_per_molecule_eV": {"rev-vdW-DF2": -1.42, "r²SCAN+rVV10": -1.49, "optB88-vdW": -1.96, "BEEF-vdW": -1.11}, "energy_per_area_in_rev-vdW-DF2_eV_per_nm²": -4.6, "change_of_work_function_eV": {"rev-vdW-DF2": 1.32, "r²SCAN+rVV10": 1.35, "optB88-vdW": 1.32, "BEEF-vdW": 1.32}, "tilt_of_each_tail_degrees": [53, 53], "thickness_Å": 12.2, "gauche_bonds_within_the_cell's_tails": 0, "each_molecule's_bonds_to_the_face_Å": ["Si–O 1.70", "Si–O 1.69"], "packings_relaxed_with_the_potential": 80, "DFT's_other_packings_above_it_eV_per_molecule": [0.08, 0.23]}], "between_the_densities": {"molecules_per_nm²_with_the_lowest_energy_per_molecule": {"rev-vdW-DF2": 3.25, "r²SCAN+rVV10": 4.87, "optB88-vdW": 3.25, "BEEF-vdW": 3.25}, "one_density_is_within_0.05_eV_of_the_lowest_in_every_method": true, "energy_of_each_added_molecule_eV": {"from 3.25 to 4.87 per nm²": {"rev-vdW-DF2": -1.2, "r²SCAN+rVV10": -1.5, "optB88-vdW": -1.9, "BEEF-vdW": -0.1}}, "note": "An added molecule's energy is a small difference between two layers, which magnifies their errors several times."}, "structure_of_one_layer": {"molecules_per_nm²": 4.87, "cell_Å": [[-0.92, 4.78, 0.0], [-4.599, 1.593, 0.0], [0.0, 0.0, 48.0]], "atoms_Å": ["Si -0.49 2.56 2.10 held", "O -4.12 5.29 2.70 held", "O -0.87 1.54 3.29 held", "Si -2.13 0.74 3.89 held", "O -2.54 4.10 4.50", "O -2.85 1.56 5.10", "Si -2.89 3.07 5.71", "O -4.36 3.38 6.33", "O -1.82 3.24 6.93", "Si -5.11 4.12 7.56", "O -4.22 5.28 8.28", "O -0.85 1.40 8.70", "Si -2.06 0.55 9.34", "O -4.30 3.22 1.00 held", "H -4.60 2.30 1.01 held", "O -1.66 3.46 1.44 held", "H -2.56 3.19 1.19 held", "O -2.48 1.18 10.78", "O -2.48 3.79 9.68", "H -3.20 3.34 10.22", "Si -3.54 1.42 12.01", "O -4.10 2.91 11.62", "O -4.73 0.27 11.94", "C -2.76 1.29 13.70", "C -2.84 2.56 14.56", "C -2.16 2.42 15.92", "C -2.11 3.73 16.70", "C -1.43 3.61 18.07", "C -1.35 4.93 18.82", "C -0.68 4.82 20.19", "C -0.59 6.14 20.94", "C 0.05 6.00 22.32", "C 0.09 7.30 23.11", "C 0.68 7.08 24.51", "C 0.66 8.30 25.38", "F -0.61 8.79 25.57", "F 1.17 8.06 26.62", "F 1.40 9.33 24.83", "H -4.85 3.49 11.89", "H -5.24 0.34 11.08", "H -3.24 0.44 14.23", "H -1.70 0.99 13.58", "H -3.90 2.84 14.71", "H -2.37 3.39 14.00", "H -1.12 2.04 15.77", "H -2.67 1.64 16.52", "H -1.58 4.49 16.10", "H -3.14 4.11 16.83", "H -0.41 3.20 17.93", "H -1.97 2.87 18.68", "H -2.36 5.35 18.94", "H -0.80 5.67 18.20", "H -1.23 4.08 20.80", "H 0.34 4.40 20.06", "H -0.03 6.88 20.34", "H -1.61 6.56 21.06", "H -0.50 5.24 22.91", "H 1.08 5.60 22.21", "H -0.93 7.71 23.20", "H 0.68 8.06 22.56", "H 0.13 6.30 25.04", "H 1.73 6.76 24.45"]}, "run_times": ["rev-vdW-DF2 relaxation of a molecule in VASP, with the learned potential PET-MAD-S choosing the steps, 2 runs (44 atoms): 389 to 643 s each on 32 vCPUs (AMD EPYC, Intel Xeon).", "single points of a molecule in VASP, in rev-vdW-DF2, optB88-vdW, BEEF-vdW (44 atoms): 743 s on 32 vCPUs (Intel Xeon).", "single points of a molecule in VASP, in r²SCAN+rVV10 (44 atoms): 457 s on 32 vCPUs (AMD EPYC).", "rev-vdW-DF2 relaxation of a molecule in VASP, with the learned potential PET-MAD-S choosing the steps (3 atoms): 206 s on 8 vCPUs (AMD EPYC).", "single points of a molecule in VASP, in rev-vdW-DF2, optB88-vdW, BEEF-vdW (3 atoms): 410 s on 8 vCPUs (AMD EPYC).", "single points of a molecule in VASP, in r²SCAN+rVV10 (3 atoms): 295 s on 8 vCPUs (AMD EPYC).", "search over packings with the learned potential PET-MAD-S and D3 (62 atoms): 519 s on 16 vCPUs (AMD EPYC).", "rev-vdW-DF2 relaxation in VASP, with the learned potential PET-MAD-S choosing the steps, 9 runs (62 to 145 atoms): 573 to 3,441 s each on 32 vCPUs (AMD EPYC, Intel Xeon).", "rev-vdW-DF2 relaxation in VASP, with the learned potential PET-MAD-S choosing the steps, 2 runs (21 atoms): 463 to 926 s each on 16 vCPUs (AMD EPYC).", "single points in VASP, in rev-vdW-DF2, optB88-vdW, BEEF-vdW, 3 runs (62 to 145 atoms): 447 to 1,229 s each on 32 vCPUs (AMD EPYC).", "single points in VASP, in r²SCAN+rVV10, 4 runs (21 to 145 atoms): 374 to 2,353 s each on 32 vCPUs (AMD EPYC).", "single points in VASP, in rev-vdW-DF2, with spin, 2 runs (62 to 145 atoms): 383 to 869 s each on 32 vCPUs (AMD EPYC, Intel Xeon).", "single points in VASP, in rev-vdW-DF2, optB88-vdW, BEEF-vdW (21 atoms): 429 s on 16 vCPUs (AMD EPYC).", "search over packings with the learned potential PET-MAD-S and D3 (145 atoms): 1,593 s on 32 vCPUs (AMD EPYC)."]}